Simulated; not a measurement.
{"property": "local vibrational modes of a defect", "host": "Hf₀.₅Zr₀.₅O₂ in hafnia's polar orthorhombic form, with Hf and Zr in alternate (001) planes", "formula": "HfZrO4", "defect": "Al on a site of Hf", "symbol": "Al_Hf", "charge": "-1", "space_group_of_the_host": "Pc", "series": ["Local modes of an atom on a site of Hf in Hf₀.₅Zr₀.₅O₂ in hafnia's polar orthorhombic form, with Hf and Zr in alternate (001) planes", "Local modes of Al_Hf in Hf₀.₅Zr₀.₅O₂ in hafnia's polar orthorhombic form, with Hf and Zr in alternate (001) planes, by charge", "Local modes of Al_Hf(-1) across hosts"], "method": "Every value is calculated by DFT, and not measured, in the plane-wave PAW program VASP 6.6.1, and is in the meta-GGA r²SCAN unless it's under another method's name. The cell has 144 sites, on the lattice of r²SCAN in our DFT code, with one mean-value k-point, a cutoff of 500 eV and the PAW files Al, Hf_sv_GW, O_GW_new and Zr_sv_GW. Its charge has a uniform background, and its forces no correction for that. Each run began with a rough one in PBEsol, from neutral atoms, whose mismatch in charge can set off a BRMIX warning there. The form and spin that it starts from were the lowest at this charge in HSE06, in a search of many sites, shapes and spins in our DFT code, on an earlier build, in which this charge is stable for some Fermi levels. That leaves out states whose carrier spreads into the host's bands. Such a search misses a lower form in about 4% of cases. r²SCAN relaxed that start, and moved the light atom (Al#1) by ±0.02 Å along three axes. The other force constants began as the perfect supercell's in r²SCAN, with guessed springs for new bonds. Those that a local mode needs were then calculated, by further moves along it, until at least 95% of it lay along calculated moves. That analysis is by our own code. To compare methods, r²SCAN, the screened hybrid HSE06 and the GGAs PBEsol and RPBE were each set to relax the defect in a cell of 96 sites with one k-point, and to move one light atom there along its stiffest axis. All keep that one lattice. Each method's own would change its values. There is no dispersion term, spin–orbit coupling, temperature or zero-point expansion of the lattice.", "lab_check": "For modes of heavier atoms, r²SCAN passed a check against 45 measured lines in semiconductors, with none in an oxide. It found no mode for one. Its harmonic values of the rest were 2.0% off on average and 9% at worst, and its changes between defects in one host were 8% off, with the right sign in 269 of the 270 that were over 3%. HSE06 was about 2% off, and PBEsol and RPBE 3 to 4% too low. Over both H and heavier atoms, 45 isotope shifts were 4.6% off. Most of the measured lines were read in abstracts, reviews and tables, and no mode in a gap of the host's bands was among them.", "known_error": "Most defects' modes in such crystals differ by under 3% between this cell and a smaller one. But among those for which the smaller was given up, as here, they differed by up to 15%, and no cell larger than this one was tried. Harder PAW files at 950 eV changed 115 defects' modes by 0.5% on average and 7% at most. Moving every atom changed three defects' by at most 0.2%. A mode near a band's edge can count as local in one cell and not in another, and one can be missed if it's weakly localised, above all in a gap, or if it lies mostly on a displaced neighbour. Under 1,000 cm⁻¹ HSE06's values, which come from its forces, are now and then rough. ", "definitions": "A local mode here lies outside the perfect crystal's phonon bands (over 1% above their top, or in a gap and 2.5% clear of them), and has at least 30% of its kinetic energy on the light atoms and their neighbours. The defect's other atoms may have modes of their own, which are given apart, and only where they were calculated and lie over 2% above the bands. The point group is that of the atoms within about 3 Å of the defect, to 0.05 Å. Modes that it makes degenerate are given as one, at their mean, since the cell's shape and its k-points can split them, and can lower the point group too. Wavenumbers are harmonic unless they're called anharmonic, and are for each element's commonest isotope. Whether a mode shows in infrared absorption or Raman scattering isn't calculated. A light atom's force constants and own wavenumbers are with every other atom held, along its three principal axes, and aren't lines of a spectrum. Its quartiles are those of the wavenumbers among which its kinetic energy along that axis is shared once all atoms move. Inside the host's bands these are rough, since they rest mostly on the perfect crystal's force constants, and are no sharp lines. A small v is a vacancy.", "notes": ["A smaller cell, of 96 sites, was tried first and given up. A light atom's bond came out 1.0% off the search's."], "structure_in_r²SCAN": {"shape": "One Al lies on a 7-fold site of Hf, with 6 O at 1.90 to 2.11 Å.", "point_group": "C1", "atoms_Å": {"Al#1": "0.000 0.000 0.000", "O#2": "0.358 -0.885 1.638", "O#3": "-1.030 -1.397 -0.824", "O#4": "1.544 -0.896 -0.816", "O#5": "-1.453 1.041 0.948", "O#6": "0.751 1.369 -1.349", "O#7": "1.104 1.421 1.098"}, "largest_force_left_eV/Å": 0.009}, "electrons_in_r²SCAN": {"net_spin_μB": 0, "least_gap_within_one_spin_at_the_k_point_eV": 4.47, "energies_of_other_net_spins_above_it_unrelaxed_with_96_sites_and_one_k_point_eV": {"2 μB": 4.62}}, "top_of_the_host's_phonon_bands_in_r²SCAN": "784 cm⁻¹, from the force constants of a perfect cell of 144 sites. Those lack the long-range field of the longest longitudinal optical waves, which may lie higher, or in a gap. Without that field a gap among the optical bands can also close, and a mode in it then isn't listed.", "local_modes": "In r²SCAN none was found about Al#1, whose motion is shared among the host's own modes, or only weakly localised.", "light_atoms_in_r²SCAN": [{"atom": "Al#1", "neighbours_Å": {"O#2": 1.896, "O#3": 1.921, "O#4": 1.963, "O#5": 2.024, "O#6": 2.064, "O#7": 2.108}, "principal_axes": [{"axis": "-0.29 0.16 -0.94", "force_constant_eV/Å²": 13.9, "own_wavenumber_cm⁻¹": 375, "quartiles_cm⁻¹": [270, 360, 420]}, {"axis": "-0.07 -0.99 -0.14", "force_constant_eV/Å²": 11.0, "own_wavenumber_cm⁻¹": 333, "quartiles_cm⁻¹": [260, 310, 360]}, {"axis": "0.95 -0.03 -0.30", "force_constant_eV/Å²": 10.7, "own_wavenumber_cm⁻¹": 328, "quartiles_cm⁻¹": [240, 320, 340]}]}], "own_wavenumber_of_Al#1_along_its_stiffest_axis": {"by_method_with_96_sites_and_one_k_point_cm⁻¹": {"r²SCAN": 374, "HSE06": 376, "PBEsol": 360, "RPBE": 352}, "methods'_range_as_%_of_their_mean": 6.5}, "bonds_by_method_with_96_sites_and_one_k_point_Å": {"mean from Al#1 to O#2, O#3 and O#4": {"r²SCAN": 1.926, "HSE06": 1.928, "PBEsol": 1.937, "RPBE": 1.933}}, "host_crystal": {"primitive_cell_Å": ["0.0000 5.0511 0.0000", "-0.0077 0.0000 5.0781", "5.2654 0.0000 -0.0080"], "supercell_matrices": {"144 sites": [[-2, 1, -1], [1, -2, -1], [-1, -2, 1]], "96 sites": [[0, 0, 2], [1, 2, 0], [-2, 0, 1]]}}, "run_times": ["r²SCAN relaxation, force constants and local modes, in VASP, in the small cell (96 atoms): 1,809 s on 16 vCPUs (AMD EPYC).", "r²SCAN relaxation, force constants and local modes, in VASP, in the main cell (144 atoms): 2,707 s on 16 vCPUs (Intel Xeon).", "r²SCAN relaxation and displacements, in VASP, in the small cell (96 atoms): 1,486 s on 16 vCPUs (AMD EPYC).", "HSE06 relaxation and displacements, in VASP, in the small cell (96 atoms): 6,728 s on 32 vCPUs (AMD EPYC).", "PBEsol relaxation and displacements, in VASP, in the small cell (96 atoms): 536 s on 16 vCPUs (AMD EPYC).", "RPBE relaxation and displacements, in VASP, in the small cell (96 atoms): 1,076 s on 16 vCPUs (AMD EPYC).", "r²SCAN single point at another spin, in VASP, in the small cell (96 atoms): 726 s on 16 vCPUs (AMD EPYC)."]}